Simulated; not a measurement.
{"series": "Ordered monolayers: R = octadecyl; bare Pt(111); 3.75 molecules per nm²", "what_changes": "the head", "about": "These values are gathered from the members' own records, and the series may have further members that aren't given here. A pair of members is compared in the methods that have both. The methods disagree on it if two put it in opposite orders, each by more than any stated margin, and it's otherwise too close to tell if one is within that margin. Signs are counted likewise. A percentage is null where the mean size is within the margin. Agreement between methods doesn't show that they're right.", "quantities": [{"quantity": "the energy of the equation, per molecule, in eV", "methods_and_checks": ["Plane-wave PAW DFT in VASP 6.6.1, at 0 K with no vibrations. rev-vdW-DF2 relaxed the structures, and r²SCAN+rVV10, optB88-vdW and BEEF-vdW are single points on those. These calculations missed our marks against measured monolayers, as their changes of work function are off by 69 to 87%, mostly too negative, and their energies are unchecked. A second, harder search of 55 random layers found a packing over 0.1 eV lower for 3 of them, by up to 0.3 eV (16%). It moved their changes of work function, which depend strongly on the packing, by about 0.14 eV (12%) on average, and by up to 1.6 eV."], "members": [{"member": "R–COOH → RCOO* + ½ H₂", "rev-vdW-DF2": -1.66, "r²SCAN+rVV10": -1.81, "optB88-vdW": -2.32, "BEEF-vdW": -1.0}, {"member": "R–C≡CH → RCC* + ½ H₂", "rev-vdW-DF2": -2.77, "r²SCAN+rVV10": -3.02, "optB88-vdW": -3.19, "BEEF-vdW": -1.95}, {"member": "R–NH₂ → RNH₂*", "rev-vdW-DF2": -2.59, "r²SCAN+rVV10": -2.76, "optB88-vdW": -3.17, "BEEF-vdW": -1.86}, {"member": "R–OH → RO* + ½ H₂", "rev-vdW-DF2": -1.16, "r²SCAN+rVV10": -1.24, "optB88-vdW": -1.79, "BEEF-vdW": -0.62}, {"member": "R–PO(OH)₂ → RPO₃* + H₂", "rev-vdW-DF2": -1.26, "r²SCAN+rVV10": -1.46, "optB88-vdW": -1.92, "BEEF-vdW": -0.58}, {"member": "R–PO(OH)₂ → RPO₃H* + ½ H₂", "rev-vdW-DF2": -2.3, "r²SCAN+rVV10": -2.55, "optB88-vdW": -3.05, "BEEF-vdW": -1.46}, {"member": "R–SH → RS* + ½ H₂", "rev-vdW-DF2": -3.1, "r²SCAN+rVV10": -3.27, "optB88-vdW": -3.61, "BEEF-vdW": -2.36}, {"member": "R–SO₃H → RSO₃* + ½ H₂", "rev-vdW-DF2": -1.93, "r²SCAN+rVV10": -2.11, "optB88-vdW": -2.63, "BEEF-vdW": -1.32}], "agreement": {"margin": 0.1, "all methods": {"on_each_member's_sign": {"agree": 8, "disagree": 0}, "on_each_pair's_order": {"agree": 26, "disagree": 0, "too_close_to_tell": 2}}, "r²SCAN+rVV10 against rev-vdW-DF2": {"on_each_member's_sign": {"agree": 8, "disagree": 0}, "on_each_pair's_order": {"agree": 27, "disagree": 0, "too_close_to_tell": 1}, "mean_difference": -0.181, "mean_absolute_difference_as_percent_of_the_mean_size": 8.6, "mean_absolute_difference_in_changes_between_members_as_percent_of_their_mean_size": 7.4}, "optB88-vdW against rev-vdW-DF2": {"on_each_member's_sign": {"agree": 8, "disagree": 0}, "on_each_pair's_order": {"agree": 26, "disagree": 0, "too_close_to_tell": 2}, "mean_difference": -0.614, "mean_absolute_difference_as_percent_of_the_mean_size": 29.3, "mean_absolute_difference_in_changes_between_members_as_percent_of_their_mean_size": 14.5}, "BEEF-vdW against rev-vdW-DF2": {"on_each_member's_sign": {"agree": 8, "disagree": 0}, "on_each_pair's_order": {"agree": 26, "disagree": 0, "too_close_to_tell": 2}, "mean_difference": 0.702, "mean_absolute_difference_as_percent_of_the_mean_size": 33.5, "mean_absolute_difference_in_changes_between_members_as_percent_of_their_mean_size": 14.2}}}, {"quantity": "the change of work function, in eV", "methods_and_checks": ["Plane-wave PAW DFT in VASP 6.6.1, at 0 K with no vibrations. rev-vdW-DF2 relaxed the structures, and r²SCAN+rVV10, optB88-vdW and BEEF-vdW are single points on those. These calculations missed our marks against measured monolayers, as their changes of work function are off by 69 to 87%, mostly too negative, and their energies are unchecked. A second, harder search of 55 random layers found a packing over 0.1 eV lower for 3 of them, by up to 0.3 eV (16%). It moved their changes of work function, which depend strongly on the packing, by about 0.14 eV (12%) on average, and by up to 1.6 eV."], "members": [{"member": "R–COOH → RCOO* + ½ H₂", "rev-vdW-DF2": -1.83, "r²SCAN+rVV10": -1.82, "optB88-vdW": -1.77, "BEEF-vdW": -1.66}, {"member": "R–C≡CH → RCC* + ½ H₂", "rev-vdW-DF2": -2.35, "r²SCAN+rVV10": -2.36, "optB88-vdW": -2.31, "BEEF-vdW": -2.19}, {"member": "R–NH₂ → RNH₂*", "rev-vdW-DF2": -3.16, "r²SCAN+rVV10": -3.2, "optB88-vdW": -3.15, "BEEF-vdW": -3.09}, {"member": "R–OH → RO* + ½ H₂", "rev-vdW-DF2": -1.12, "r²SCAN+rVV10": -1.03, "optB88-vdW": -1.06, "BEEF-vdW": -0.92}, {"member": "R–PO(OH)₂ → RPO₃* + H₂", "rev-vdW-DF2": -1.43, "r²SCAN+rVV10": -1.33, "optB88-vdW": -1.37, "BEEF-vdW": -1.21}, {"member": "R–PO(OH)₂ → RPO₃H* + ½ H₂", "rev-vdW-DF2": -1.78, "r²SCAN+rVV10": -1.74, "optB88-vdW": -1.74, "BEEF-vdW": -1.6}, {"member": "R–SH → RS* + ½ H₂", "rev-vdW-DF2": -2.1, "r²SCAN+rVV10": -2.08, "optB88-vdW": -2.07, "BEEF-vdW": -1.93}, {"member": "R–SO₃H → RSO₃* + ½ H₂", "rev-vdW-DF2": -0.25, "r²SCAN+rVV10": -0.17, "optB88-vdW": -0.19, "BEEF-vdW": -0.06}], "agreement": {"margin": 0.3, "all methods": {"on_each_member's_sign": {"agree": 7, "disagree": 0, "too_close_to_tell": 1}, "on_each_pair's_order": {"agree": 24, "disagree": 0, "too_close_to_tell": 4}}, "r²SCAN+rVV10 against rev-vdW-DF2": {"on_each_member's_sign": {"agree": 7, "disagree": 0, "too_close_to_tell": 1}, "on_each_pair's_order": {"agree": 24, "disagree": 0, "too_close_to_tell": 4}, "mean_difference": 0.0363, "mean_absolute_difference_as_percent_of_the_mean_size": 2.8, "mean_absolute_difference_in_changes_between_members_as_percent_of_their_mean_size": 6.0}, "optB88-vdW against rev-vdW-DF2": {"on_each_member's_sign": {"agree": 7, "disagree": 0, "too_close_to_tell": 1}, "on_each_pair's_order": {"agree": 25, "disagree": 0, "too_close_to_tell": 3}, "mean_difference": 0.045, "mean_absolute_difference_as_percent_of_the_mean_size": 2.6, "mean_absolute_difference_in_changes_between_members_as_percent_of_their_mean_size": 2.0}, "BEEF-vdW against rev-vdW-DF2": {"on_each_member's_sign": {"agree": 7, "disagree": 0, "too_close_to_tell": 1}, "on_each_pair's_order": {"agree": 24, "disagree": 0, "too_close_to_tell": 4}, "mean_difference": 0.17, "mean_absolute_difference_as_percent_of_the_mean_size": 9.7, "mean_absolute_difference_in_changes_between_members_as_percent_of_their_mean_size": 4.6}}}]}